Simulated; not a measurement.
{"formula": "Ca5Ge2Te2", "space_group": "Cmce", "property": "effective masses", "method": {"name": "r²SCAN+rVV10 without spin–orbit coupling or phonons, as the bare bands' conductivity masses, averaged over each edge's carriers at 300 K", "program": "The DFT code and BoltzTraP2 26.3.1", "known_error": "We have no test on bands as narrow as its holes', whose masses depend strongly on the functional, and whose real carriers often hop as small polarons, while in our tests the electrons' masses of 12 semiconductors were 8% off HSE06's."}, "notes": ["A carrier's mass is the harmonic mean over directions.", "The distance to the next band is the least at one k-point, among the states within 0.1 eV of the edge.", "Coordinates of k are in the reciprocal axes of the conventional cell.", "The remaining notes are on the crystal's structure and ground state.", "The gap in r²SCAN+rVV10 is typically 20 to 30% too narrow, by our tests."], "caution": "Some of these results are doubtful; see the notes after them.", "values": {"electron_mass_mₑ": 0.97, "electron_masses_by_direction_mₑ": {"along c": 0.64, "along b": 0.74, "along a": 6.0}, "electron_density_of_states_mass_mₑ": 6.5, "effective_density_of_conduction_states_at_300_K_per_cm3": 4.1e+20, "conduction_bottom_at": "zone-boundary point k = (0, 0, 0.5)", "distance_to_the_next_conduction_band_eV": 0.0, "hole_mass_mₑ": 3.7, "hole_masses_by_direction_mₑ": {"along c": 2.5, "along b": 2.9, "along a": 14}, "hole_density_of_states_mass_mₑ": 9.3, "effective_density_of_valence_states_at_300_K_per_cm3": 7.1e+20, "valence_top_at": "near k = (0.08, 0.11, 0.17)", "distance_to_the_next_valence_band_eV": 0.0}, "structure": {"cell": {"a": 15.797, "b": 7.944, "c": 7.959}, "sites": [["Ca", "4a", 0, 0, 0], ["Ca", "16g", 0.1287, 0.1691, 0.3319], ["Ge", "8f", 0, 0.1194, 0.6189], ["Te", "8d", 0.2056, 0, 0]], "relaxed_in": "r²SCAN+rVV10", "starting_structure": "a guess, made by putting other elements into another crystal's structure, and relaxing or resizing it with learned potentials"}, "ground_state": {"method": "r²SCAN+rVV10", "program": "dft", "energy_above_hull_meV_per_atom": 0, "magnetic_order": "none"}, "notes_on_the_results": {"notes": ["Two bands meet at the conduction bottom, to within 5 meV.", "HSE06 puts the valence top at zone-boundary point k = (1, 0, 0), so the holes' masses may differ from these."]}, "run_times": {"this_property": ["r²SCAN+rVV10 single point with band energies, 6 runs (18 atoms, 3×3×3 k-mesh): from 17 s (bands at 36 k-points) to 70 s (bands at 320 k-points) on 16 vCPUs (Intel Xeon), summing to 4.2 min.", "r²SCAN+rVV10 single point with band energies (18 atoms, 3×3×3 k-mesh, bands at 2 k-points): 24 s on 4 vCPUs (Intel Xeon).", "BoltzTraP2, band interpolation and Boltzmann transport (18 atoms, 8 bands, 720 irreducible k-points): 21 s on 4 vCPUs (AMD EPYC).", "Together these used 71 vCPU-minutes."]}}